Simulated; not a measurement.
{"material": "Im-3m Cs(110) on I4₁/amd GdVO₄(110)", "family": "metals on semiconductors and insulators", "design": {"substrate": "GdVO4", "film": "Cs", "fit": 1}, "method": "One abrupt interface between two stoichiometric slabs in vacuum, at 0 K, with the film strained to the substrate. Indices are on the axes of each space group's standard setting. Each crystal was relaxed beforehand in r²SCAN+rVV10 in VASP. The learned potential PET-MAD ranked its faces and endings, and with D3 chose the arrangement, and but for magnetic metals and some other magnets set the film's thinning and inner displacements and each slab's far face, which DFT holds as they are. r²SCAN+rVV10 in our DFT code (PAW, 480 eV, dipole correction) relaxed up to 6 Å on each side of the interface, and the same atoms of each slab alone, for up to three pairs of endings. The values are those of the pair with the highest work of separation less the cost of its two cuts, which is the potential's less what the bare slabs gain in DFT. Band edges are those of the unstrained bulk crystals in HSE06, plus any spin–orbit shift from r²SCAN in VASP, lined up by the atoms' potentials in each slab's middle, and followed to the interface along any field there.", "check_against_measurements": {"summary": "The barriers were compared with published measurements on 249 pairs, whatever face was measured and with a pair's two barriers related by its measured gap, and were 0.45 eV off for electrons and 0.53 for holes (root mean square), with the largest misses on wide gaps. Their differences between two substrates under one metal beat predicting none, though for electrons only narrowly without the gaps of over 5 eV, but those between two metals on one substrate didn't: they were 0.44 eV off against 0.38, though 70% of those measured at 0.2 eV or more had the right sign. The works were compared with those of 62 pairs, mostly from liquid drops on ceramics or glass and then raised by 28% (the median by which the solid metals' calculated surface energies exceed their liquids' measured surface tensions), and were 0.76 J/m² too high on average, most of all on nitrides, SiC and diamond, and their differences were worse than predicting none (1.04 against 0.54 J/m²). The dipole is unchecked. Where two metals' barriers were calculated to differ by 0.65 eV or more, the measured difference was typically a third of that, so a ranking of metals is the calculation's, and may not hold in real contacts. The 25 electron barriers that were calculated at 0.6 eV or less, with 1.5 eV or more for holes, were 0.5 eV too low on average. About a fifth of the library was added after this comparison: most of its magnets, ordered alloys and semimetals, every crystal of over 24 atoms, and those with Pr, Nd or a noble gas. Eleven electron barriers with those metals, seven of them Cr's, were then 0.77 eV off, or 0.43 without Cr on BN, which was 2.2 eV too low. Three more were stopped unfinished.", "properties": {"electron barrier": {"bar": "missed, with an error in a change of substrate of 0.63 eV, against a bar of 0.40 and 1.31 for predicting no change", "least_change_taken_as_resolved": "0.65 eV"}, "hole barrier": {"bar": "missed, with an error in a change of substrate of 0.80 eV, against a bar of 0.40 and 1.71 for predicting no change", "least_change_taken_as_resolved": "0.8 eV"}}, "failed": {"a barrier's change between two metals on one substrate": "an error of 0.44 eV, against a bar of 0.40 and 0.38 for predicting no change", "work of separation": "an error in a change of 1.04 J/m², against a bar of 0.45 and 0.54 for predicting no change"}}, "known_limit": "Against measurements of liquid metals on crystals with a gap, this method's works of separation did worse than predicting no change. They are those of ideal, clean faces, and can be many times the measured ones, above all on diamond, SiC and nitrides. Where our DFT code holds a lanthanide's 4f shell in the core, it uses pslibrary's PAW files with an added f projector. That projector was set by agreement with VASP, so a repeat in VASP isn't wholly independent.", "warnings": ["The 4f electrons of Gd are held in the core, as for a trivalent atom, by pslibrary's PAW files with an added f projector that was set by agreement with VASP.", "Nothing tests how far the two crystals would react in time, or whether this interface could be grown. Other faces, endings or oxygen contents can give very different values."], "caution": "Some of these results are doubtful; see the notes after them.", "substrate": {"formula": "GdVO4", "space_group": "I4_1/amd", "lattice_lengths_A": [7.159, 7.159, 6.317], "face": "(110)", "cells_in_the_ending": 1, "outer_planes_before_relaxing": "O₂, GdV at 0.9 Å, O₂ at 1.9 Å, O₂ at 2.5 Å", "on_the_relaxed_bare_face": "each element's outermost atom lies at a depth of 0.0 Å for O, 0.9 Å for V and 1.1 Å for Gd", "hse06_gap_eV": 4.46, "r2scan_rvv10_gap_without_spin_orbit_coupling_eV": 3.31, "spin_orbit_coupling_included": true, "bare_ionisation_energy_eV": 8.73, "bare_electron_affinity_eV": 4.27}, "film": {"formula": "Cs", "space_group": "Im-3m", "lattice_lengths_A": [6.161, 6.161, 6.161], "face": "(110)", "cells_in_the_ending": 1, "outer_planes_before_relaxing": "Cs, Cs at 4.4 Å", "note": "The lattice lengths are the unstrained crystal's, and the bare levels the strained film's.", "bare_work_function_eV": 2.13}, "fit": "6 cells of Cs(110) on 5 of GdVO₄(110), with [1-1-1] along [1-13], in 159.9 Å² and 258 atoms; the film is strained by +3.2% and −3.8% in the plane and +1.1% along its normal", "values": {"electron_barrier_eV": 0.37, "hole_barrier_eV": 4.09, "work_of_separation_J_per_m2": 0.72, "shortest_distance_across_A": 2.82, "interface_dipole_eV": -2.51}, "standard_errors": {"electron_barrier_eV": 0.2, "hole_barrier_eV": 0.2, "interface_dipole_eV": 0.2}, "definitions": {"electron_barrier_eV": "The substrate's conduction edge less the Fermi level.", "hole_barrier_eV": "The Fermi level less the substrate's valence edge.", "work_of_separation_J_per_m2": "The energy to part the interface into two relaxed slabs, with the film still strained.", "shortest_distance_across_A": "The shortest distance between an atom of the substrate and one of the film.", "interface_dipole_eV": "How far joining raises the film's levels against the substrate's, from where a common vacuum level puts them.", "standard_errors": "Rough allowances for tied endings, a field in a slab, charge in r²SCAN's bands or a semimetal's gap on the k-mesh. They aren't statistical, and leave out the method's own error."}, "search": ["the learned potential PET-MAD, with D3's dispersion, relaxed 32 placings, and has a work of separation of 0.84 J/m² for this one", "GdVO₄ ends, before relaxing and in one cell of its face, in O₂, GdV at 0.9 Å, O₂ at 1.9 Å, O₂ at 2.5 Å", "the potential has no spin, and was given Y in place of Gd"], "other_endings": [], "bonding": "shortest distance across 2.82 Å (Cs–O, the film's atom first); contacts within 1.17 times their covalent radii and 0.7 Å of both atoms' shortest: Cs–O 9.4 per nm² at 2.82–3.52 Å, Cs–V 1.3 per nm² at 3.53–3.62 Å, Cs–Gd 0.6 per nm² at 3.70 Å", "structure": {"cell_A": [[0.721, 10.718, 0.0], [-14.556, 5.359, 0.0], [0.0, 0.0, 44.8]], "symbols": "O O Gd V O O O O Gd V O O O O Gd V O O O O Gd V O O O O Gd V O O O O Gd V O O O O Gd V O O O O Gd V O O O O Gd V O O O O Gd V O O O O Gd V O O O O Gd V O O O O Gd V O O O O Gd V O O O O Gd V O O O O Gd V O O O O Gd V O O O O Gd V O O O O Gd V O O O O Gd V O O O O Gd V O O O O Gd V O O O O Gd V O O O O Gd V O O O O Gd V O O O O Gd V O O O O Gd V O O O O Gd V O O O O Gd V O O O O Gd V O O O O Gd V O O O O Gd V O O O O Gd V O O O O Gd V O O O O Gd V O O O O Gd V O O O O Gd V O O O O Gd V O O O O Gd V O O O O Gd V O O Cs Cs Cs Cs Cs Cs Cs Cs Cs Cs Cs Cs Cs Cs Cs Cs Cs Cs", "substrate_atoms": 240, "positions_from_the_learned_potential_A": [[-3.95, 6.59, 7.29], [-9.88, 9.49, 7.29], [-5.61, 5.36, 8.38], [-9.9, 8.04, 8.16], [-5.37, 7.67, 9.1], [-8.47, 8.41, 9.11], [-7.21, 5.78, 9.85], [-6.63, 10.3, 9.86], [-6.92, 8.04, 10.72], [-8.59, 5.36, 10.77], [-8.79, 6.77, 11.69], [-5.05, 9.3, 11.68], [-8.03, 9.3, 12.32], [-5.8, 6.78, 12.32], [-9.9, 8.04, 13.24], [-5.61, 5.36, 13.24], [-9.6, 10.28, 14.17], [-4.24, 5.79, 14.17], [-5.55, 8.47, 14.84], [-8.29, 7.6, 14.84], [-8.59, 5.36, 15.77], [-6.92, 8.04, 15.77], [-7.13, 9.46, 16.71], [-6.71, 6.62, 16.71], [-3.72, 6.62, 17.38], [-10.11, 9.46, 17.38], [-5.61, 5.36, 18.31], [-9.9, 8.04, 18.31], [-5.3, 7.6, 19.24], [-8.53, 8.47, 19.24], [-7.22, 5.79, 19.91], [-6.61, 10.28, 19.91], [-6.92, 8.04, 20.84], [-8.59, 5.36, 20.84], [-8.78, 6.78, 21.82], [-5.06, 9.3, 21.81], [-8.02, 9.29, 22.47], [-5.8, 6.76, 22.45], [-9.9, 8.04, 23.31], [-5.61, 5.35, 23.35], [-9.62, 10.25, 24.29], [-4.24, 5.8, 24.31], [-5.47, 8.36, 25.05], [-8.32, 7.7, 25.13], [-8.6, 5.35, 25.62], [-6.86, 8.0, 26.02], [-6.73, 9.46, 26.98], [-6.87, 6.53, 26.93], [-6.57, 11.95, 7.29], [-12.5, 14.85, 7.29], [-8.23, 10.72, 8.38], [-12.52, 13.4, 8.16], [-7.99, 13.03, 9.1], [-11.09, 13.77, 9.11], [-9.83, 11.14, 9.85], [-9.98, 4.94, 9.86], [-9.54, 13.4, 10.72], [-11.21, 10.72, 10.77], [-11.41, 12.13, 11.69], [-8.39, 3.94, 11.68], [-10.66, 14.65, 12.32], [-8.42, 12.14, 12.32], [-12.52, 13.4, 13.24], [-8.23, 10.72, 13.24], [-12.94, 4.93, 14.17], [-6.86, 11.15, 14.17], [-8.17, 13.83, 14.84], [-10.91, 12.96, 14.84], [-11.21, 10.72, 15.77], [-9.54, 13.4, 15.77], [-10.47, 4.1, 16.71], [-9.33, 11.98, 16.71], [-6.35, 11.98, 17.38], [-12.74, 14.82, 17.38], [-8.23, 10.72, 18.31], [-12.52, 13.4, 18.31], [-7.92, 12.96, 19.24], [-11.16, 13.83, 19.24], [-9.84, 11.15, 19.91], [-9.96, 4.93, 19.91], [-9.54, 13.4, 20.84], [-11.21, 10.72, 20.84], [-11.4, 12.14, 21.81], [-8.4, 3.94, 21.81], [-10.64, 14.67, 22.45], [-8.44, 12.12, 22.44], [-12.51, 13.4, 23.3], [-8.24, 10.71, 23.35], [-12.94, 4.9, 24.27], [-6.87, 11.18, 24.29], [-8.13, 13.72, 25.06], [-10.94, 13.07, 25.08], [-11.23, 10.72, 25.62], [-9.53, 13.38, 26.03], [-10.14, 4.14, 26.95], [-9.6, 11.9, 26.93], [-9.92, 6.59, 7.29], [-1.29, 4.13, 7.29], [-11.58, 5.36, 8.38], [-1.31, 2.68, 8.16], [-11.34, 7.67, 9.1], [0.12, 3.05, 9.11], [-13.18, 5.78, 9.85], [-12.6, 10.3, 9.86], [-12.88, 8.04, 10.72], [-0.0, 0.0, 10.77], [-0.2, 1.41, 11.69], [-11.01, 9.3, 11.68], [-14.0, 9.3, 12.32], [-11.76, 6.78, 12.32], [-1.31, 2.68, 13.24], [-11.57, 5.36, 13.24], [-1.01, 4.93, 14.17], [-10.21, 5.79, 14.17], [-11.52, 8.47, 14.84], [-14.25, 7.6, 14.84], [0.0, 0.0, 15.77], [-12.88, 8.04, 15.77], [-13.1, 9.46, 16.71], [-12.67, 6.62, 16.71], [-9.69, 6.62, 17.38], [-1.52, 4.1, 17.38], [-11.57, 5.36, 18.31], [-1.31, 2.68, 18.31], [-11.27, 7.6, 19.24], [0.06, 3.11, 19.24], [-13.19, 5.79, 19.91], [-12.58, 10.28, 19.91], [-12.88, 8.04, 20.84], [0.72, 10.72, 20.84], [-0.18, 1.42, 21.81], [-11.02, 9.3, 21.81], [-13.99, 9.32, 22.45], [-11.77, 6.78, 22.45], [-1.3, 2.68, 23.29], [-11.57, 5.36, 23.34], [-1.02, 4.92, 24.29], [-10.19, 5.83, 24.29], [-11.48, 8.37, 25.1], [-14.3, 7.72, 25.06], [-13.83, 16.06, 25.61], [-12.91, 8.04, 26.04], [-12.86, 9.52, 26.95], [-13.04, 6.56, 26.96], [-12.54, 11.95, 7.29], [-3.91, 9.49, 7.29], [0.36, 5.36, 8.38], [-3.93, 8.04, 8.16], [-13.96, 13.03, 9.1], [-2.5, 8.41, 9.11], [-1.24, 5.78, 9.85], [-0.67, 10.3, 9.86], [-0.95, 8.04, 10.72], [-2.62, 5.36, 10.77], [-2.82, 6.77, 11.69], [-13.63, 14.66, 11.68], [-2.07, 9.3, 12.32], [0.17, 6.78, 12.32], [-3.93, 8.04, 13.24], [0.36, 5.36, 13.24], [-3.63, 10.28, 14.17], [-12.83, 11.15, 14.17], [0.42, 8.47, 14.84], [-2.32, 7.6, 14.84], [-2.62, 5.36, 15.77], [-0.95, 8.04, 15.77], [-1.16, 9.46, 16.71], [-0.74, 6.62, 16.71], [-12.31, 11.98, 17.38], [-4.15, 9.46, 17.38], [0.36, 5.36, 18.31], [-3.93, 8.04, 18.31], [-13.89, 12.96, 19.24], [-2.57, 8.47, 19.24], [-1.26, 5.79, 19.91], [-0.65, 10.28, 19.91], [-0.95, 8.04, 20.84], [-2.62, 5.36, 20.84], [-2.8, 6.78, 21.81], [-13.65, 14.66, 21.81], [-2.05, 9.31, 22.46], [0.16, 6.79, 22.45], [-3.94, 8.04, 23.28], [0.36, 5.37, 23.34], [-3.65, 10.29, 24.28], [-12.83, 11.19, 24.29], [0.47, 8.39, 25.09], [-2.39, 7.72, 25.05], [-2.62, 5.34, 25.63], [-0.97, 8.06, 26.0], [-0.99, 9.53, 26.91], [-1.12, 6.62, 26.97], [-1.33, 1.23, 7.29], [-7.25, 4.13, 7.29], [-2.27, 10.72, 8.38], [-7.28, 2.68, 8.16], [-2.75, 2.31, 9.1], [-5.85, 3.05, 9.11], [-3.87, 11.14, 9.85], [-4.01, 4.94, 9.86], [-4.29, 2.68, 10.72], [-5.25, 10.72, 10.77], [-5.44, 12.13, 11.69], [-2.42, 3.94, 11.68], [-5.41, 3.94, 12.32], [-3.18, 1.42, 12.32], [-7.28, 2.68, 13.24], [-2.26, 10.72, 13.24], [-6.97, 4.93, 14.17], [-0.9, 11.15, 14.17], [-2.93, 3.11, 14.84], [-5.66, 2.25, 14.84], [-5.25, 10.72, 15.77], [-4.29, 2.68, 15.77], [-4.51, 4.1, 16.71], [-3.36, 11.98, 16.71], [-1.1, 1.26, 17.38], [-7.49, 4.1, 17.38], [-2.26, 10.72, 18.31], [-7.28, 2.68, 18.31], [-2.68, 2.25, 19.24], [-5.91, 3.11, 19.24], [-3.88, 11.15, 19.91], [-3.99, 4.93, 19.91], [-4.29, 2.68, 20.84], [-5.25, 10.72, 20.84], [-5.43, 12.13, 21.82], [-2.44, 3.94, 21.81], [-5.4, 3.94, 22.46], [-3.18, 1.42, 22.44], [-6.57, 13.4, 23.29], [-2.27, 10.72, 23.35], [-6.99, 4.91, 24.28], [-0.9, 11.18, 24.3], [-2.87, 3.01, 25.04], [-5.73, 2.35, 25.09], [-5.27, 10.74, 25.61], [-4.28, 2.66, 25.99], [-4.16, 4.09, 26.96], [-3.58, 11.91, 26.9], [-5.07, 8.4, 37.51], [-2.47, 10.19, 33.12], [-3.71, 8.47, 28.19], [-0.22, 6.62, 37.51], [-12.17, 13.76, 33.12], [-13.71, 11.5, 28.99], [-9.92, 10.19, 37.51], [-7.32, 11.98, 33.12], [-8.94, 9.7, 28.81], [-5.43, 3.04, 37.51], [-2.83, 4.83, 33.12], [-6.42, 4.09, 28.75], [-0.58, 1.26, 37.51], [-12.53, 8.41, 33.12], [-1.85, 1.74, 28.53], [-10.28, 4.83, 37.51], [-7.68, 6.62, 33.12], [-11.52, 5.38, 29.11]], "relaxed_positions_A": [[-3.95, 6.59, 7.29], [-9.88, 9.49, 7.29], [-5.61, 5.36, 8.38], [-9.9, 8.04, 8.16], [-5.37, 7.67, 9.1], [-8.47, 8.41, 9.11], [-7.21, 5.78, 9.85], [-6.63, 10.3, 9.86], [-6.92, 8.04, 10.72], [-8.59, 5.36, 10.77], [-8.79, 6.77, 11.69], [-5.05, 9.3, 11.68], [-8.03, 9.3, 12.32], [-5.8, 6.78, 12.32], [-9.9, 8.04, 13.24], [-5.61, 5.36, 13.24], [-9.6, 10.28, 14.17], [-4.24, 5.79, 14.17], [-5.55, 8.47, 14.84], [-8.29, 7.6, 14.84], [-8.59, 5.36, 15.77], [-6.92, 8.04, 15.77], [-7.13, 9.46, 16.71], [-6.71, 6.62, 16.71], [-3.72, 6.62, 17.38], [-10.11, 9.46, 17.38], [-5.61, 5.36, 18.31], [-9.9, 8.04, 18.31], [-5.3, 7.6, 19.24], [-8.53, 8.47, 19.24], [-7.22, 5.79, 19.91], [-6.61, 10.28, 19.91], [-6.92, 8.04, 20.84], [-8.59, 5.36, 20.84], [-8.79, 6.77, 21.79], [-5.05, 9.31, 21.79], [-8.03, 9.28, 22.45], [-5.81, 6.79, 22.46], [-9.9, 8.04, 23.39], [-5.61, 5.35, 23.36], [-9.63, 10.25, 24.29], [-4.22, 5.8, 24.3], [-5.48, 8.39, 25.11], [-8.31, 7.68, 25.13], [-8.6, 5.36, 25.71], [-6.89, 8.0, 26.08], [-6.77, 9.47, 27.03], [-6.93, 6.52, 26.98], [-6.57, 11.95, 7.29], [-12.5, 14.85, 7.29], [-8.23, 10.72, 8.38], [-12.52, 13.4, 8.16], [-7.99, 13.03, 9.1], [-11.09, 13.77, 9.11], [-9.83, 11.14, 9.85], [-9.98, 4.94, 9.86], [-9.54, 13.4, 10.72], [-11.21, 10.72, 10.77], [-11.41, 12.13, 11.69], [-8.39, 3.94, 11.68], [-10.66, 14.65, 12.32], [-8.42, 12.14, 12.32], [-12.52, 13.4, 13.24], [-8.23, 10.72, 13.24], [-12.94, 4.93, 14.17], [-6.86, 11.15, 14.17], [-8.17, 13.83, 14.84], [-10.91, 12.96, 14.84], [-11.21, 10.72, 15.77], [-9.54, 13.4, 15.77], [-10.47, 4.1, 16.71], [-9.33, 11.98, 16.71], [-6.35, 11.98, 17.38], [-12.74, 14.82, 17.38], [-8.23, 10.72, 18.31], [-12.52, 13.4, 18.31], [-7.92, 12.96, 19.24], [-11.16, 13.83, 19.24], [-9.84, 11.15, 19.91], [-9.96, 4.93, 19.91], [-9.54, 13.4, 20.84], [-11.21, 10.72, 20.84], [-11.42, 12.13, 21.78], [-8.39, 3.94, 21.78], [-10.64, 14.65, 22.44], [-8.45, 12.14, 22.44], [-12.51, 13.39, 23.36], [-8.25, 10.72, 23.34], [-12.94, 4.89, 24.28], [-6.87, 11.18, 24.28], [-8.13, 13.74, 25.09], [-10.95, 13.05, 25.1], [-11.22, 10.72, 25.71], [-9.53, 13.38, 26.06], [-10.17, 4.14, 26.99], [-9.59, 11.9, 26.97], [-9.92, 6.59, 7.29], [-1.29, 4.13, 7.29], [-11.58, 5.36, 8.38], [-1.31, 2.68, 8.16], [-11.34, 7.67, 9.1], [0.12, 3.05, 9.11], [-13.18, 5.78, 9.85], [-12.6, 10.3, 9.86], [-12.88, 8.04, 10.72], [-0.0, 0.0, 10.77], [-0.2, 1.41, 11.69], [-11.01, 9.3, 11.68], [-14.0, 9.3, 12.32], [-11.76, 6.78, 12.32], [-1.31, 2.68, 13.24], [-11.57, 5.36, 13.24], [-1.01, 4.93, 14.17], [-10.21, 5.79, 14.17], [-11.52, 8.47, 14.84], [-14.25, 7.6, 14.84], [0.0, 0.0, 15.77], [-12.88, 8.04, 15.77], [-13.1, 9.46, 16.71], [-12.67, 6.62, 16.71], [-9.69, 6.62, 17.38], [-1.52, 4.1, 17.38], [-11.57, 5.36, 18.31], [-1.31, 2.68, 18.31], [-11.27, 7.6, 19.24], [0.06, 3.11, 19.24], [-13.19, 5.79, 19.91], [-12.58, 10.28, 19.91], [-12.88, 8.04, 20.84], [0.72, 10.72, 20.84], [-0.2, 1.41, 21.78], [-11.01, 9.31, 21.79], [-13.99, 9.29, 22.45], [-11.78, 6.79, 22.45], [-1.3, 2.67, 23.36], [-11.56, 5.36, 23.34], [-1.02, 4.91, 24.3], [-10.18, 5.82, 24.29], [-11.48, 8.38, 25.13], [-14.3, 7.68, 25.1], [-13.8, 16.07, 25.68], [-12.91, 8.05, 26.08], [-12.86, 9.54, 26.98], [-13.03, 6.58, 27.03], [-12.54, 11.95, 7.29], [-3.91, 9.49, 7.29], [0.36, 5.36, 8.38], [-3.93, 8.04, 8.16], [-13.96, 13.03, 9.1], [-2.5, 8.41, 9.11], [-1.24, 5.78, 9.85], [-0.67, 10.3, 9.86], [-0.95, 8.04, 10.72], [-2.62, 5.36, 10.77], [-2.82, 6.77, 11.69], [-13.63, 14.66, 11.68], [-2.07, 9.3, 12.32], [0.17, 6.78, 12.32], [-3.93, 8.04, 13.24], [0.36, 5.36, 13.24], [-3.63, 10.28, 14.17], [-12.83, 11.15, 14.17], [0.42, 8.47, 14.84], [-2.32, 7.6, 14.84], [-2.62, 5.36, 15.77], [-0.95, 8.04, 15.77], [-1.16, 9.46, 16.71], [-0.74, 6.62, 16.71], [-12.31, 11.98, 17.38], [-4.15, 9.46, 17.38], [0.36, 5.36, 18.31], [-3.93, 8.04, 18.31], [-13.89, 12.96, 19.24], [-2.57, 8.47, 19.24], [-1.26, 5.79, 19.91], [-0.65, 10.28, 19.91], [-0.95, 8.04, 20.84], [-2.62, 5.36, 20.84], [-2.83, 6.77, 21.78], [-13.63, 14.67, 21.78], [-2.06, 9.29, 22.46], [0.15, 6.79, 22.45], [-3.94, 8.04, 23.37], [0.36, 5.36, 23.35], [-3.65, 10.27, 24.3], [-12.81, 11.18, 24.29], [0.47, 8.38, 25.1], [-2.39, 7.69, 25.11], [-2.62, 5.35, 25.72], [-0.95, 8.05, 26.04], [-0.95, 9.53, 26.97], [-1.08, 6.61, 27.02], [-1.33, 1.23, 7.29], [-7.25, 4.13, 7.29], [-2.27, 10.72, 8.38], [-7.28, 2.68, 8.16], [-2.75, 2.31, 9.1], [-5.85, 3.05, 9.11], [-3.87, 11.14, 9.85], [-4.01, 4.94, 9.86], [-4.29, 2.68, 10.72], [-5.25, 10.72, 10.77], [-5.44, 12.13, 11.69], [-2.42, 3.94, 11.68], [-5.41, 3.94, 12.32], [-3.18, 1.42, 12.32], [-7.28, 2.68, 13.24], [-2.26, 10.72, 13.24], [-6.97, 4.93, 14.17], [-0.9, 11.15, 14.17], [-2.93, 3.11, 14.84], [-5.66, 2.25, 14.84], [-5.25, 10.72, 15.77], [-4.29, 2.68, 15.77], [-4.51, 4.1, 16.71], [-3.36, 11.98, 16.71], [-1.1, 1.26, 17.38], [-7.49, 4.1, 17.38], [-2.26, 10.72, 18.31], [-7.28, 2.68, 18.31], [-2.68, 2.25, 19.24], [-5.91, 3.11, 19.24], [-3.88, 11.15, 19.91], [-3.99, 4.93, 19.91], [-4.29, 2.68, 20.84], [-5.25, 10.72, 20.84], [-5.45, 12.13, 21.78], [-2.42, 3.95, 21.78], [-5.4, 3.93, 22.45], [-3.19, 1.43, 22.45], [-6.58, 13.4, 23.35], [-2.27, 10.72, 23.36], [-6.99, 4.9, 24.29], [-0.88, 11.17, 24.3], [-2.86, 3.0, 25.11], [-5.72, 2.34, 25.08], [-5.29, 10.72, 25.69], [-4.3, 2.66, 26.02], [-4.22, 4.1, 26.99], [-3.62, 11.9, 26.96], [-5.03, 8.65, 37.81], [-2.43, 10.44, 33.42], [-3.64, 8.63, 28.26], [-0.18, 6.87, 37.81], [-12.13, 14.01, 33.42], [-13.85, 11.27, 29.08], [-9.88, 10.44, 37.81], [-7.28, 12.23, 33.42], [-8.58, 10.25, 29.05], [-5.39, 3.29, 37.81], [-2.79, 5.08, 33.42], [-6.25, 4.42, 28.92], [-0.54, 1.51, 37.81], [-12.49, 8.65, 33.42], [-1.85, 1.57, 28.46], [-10.24, 5.08, 37.81], [-7.64, 6.87, 33.42], [-11.5, 5.43, 29.12]], "largest_force_eV_per_A": 0.186}, "notes_on_the_results": {"warnings": ["The Fermi level has reached r²SCAN's own conduction band, whose carriers hold it back, so the barriers are less sure. The edges are read just behind the relaxed atoms.", "The joined cell has rearranged, moving an atom of Cs in Cs by 1.6 Å, and another search could end elsewhere.", "Relaxation hadn't settled in the joined cell (0.19 eV/Å)."]}, "run_times": ["structure search with the learned potential PET-MAD and D3 (258 atoms): 743 s on 16 vCPUs (AMD EPYC).", "r²SCAN+rVV10 potentials and edges of a bulk crystal in our DFT code (12 atoms): 6 s on 16 vCPUs (AMD EPYC).", "HSE06 band edges of a bulk crystal in our DFT code (12 atoms): 31 s on 16 vCPUs (AMD EPYC).", "r²SCAN+rVV10 relaxation of a slab in our DFT code, 3 runs (258 atoms): 7,640 to 10,029 s each on 60 vCPUs (Intel Xeon).", "r²SCAN+rVV10 single point of a slab in our DFT code, 2 runs (240 to 258 atoms): 677 to 7,125 s each on 60 vCPUs (Intel Xeon).", "r²SCAN+rVV10 relaxation of a slab in our DFT code, 2 runs (18 to 240 atoms): 40 to 2,143 s each on 16 vCPUs (AMD EPYC).", "r²SCAN+rVV10 single point of a slab in our DFT code (18 atoms): 88 s on 16 vCPUs (AMD EPYC).", "r²SCAN+rVV10 relaxation of a slab in our DFT code, with no result as it stopped with an error, 6 runs: 2 to 6 s each on 16 vCPUs (AMD EPYC, Intel Xeon).", "r²SCAN+rVV10 single point of a slab in our DFT code, with no result as it stopped with an error, 2 runs: 4 s each on 16 vCPUs (AMD EPYC)."]}